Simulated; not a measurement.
{"formula": "Ti4RhPt3", "space_group": "Pm", "property": "plasma frequency and Fermi velocity", "method": {"name": "r²SCAN", "program": "The DFT code and BoltzTraP2 26.3.1", "known_error": "In our tests on 28 metals, its plasma frequencies missed the measured ones by 13% in the median and were mostly too high, most of all in the magnets Fe and FeSn, at 1.7 and 2.6 times the measured."}, "notes": ["BoltzTraP2 interpolated the bands from 1168 irreducible k-points. The sums over the Fermi surface are at 300 K, without spin–orbit coupling. The plasma frequency is Drude's, unscreened. All electrons are taken to have one mean free path λ, which isn't calculated. Correlations that make electrons heavier are left out."], "structure": {"cell": {"a": 5.273, "b": 4.3, "c": 5.591, "beta": 90.13}, "sites": [["Ti", "1a", 0, 0, 0], ["Ti", "1a", 0.2223, 0, 0.5034], ["Ti", "1b", 0.4999, 0.5, 0.8188], ["Ti", "1b", 0.7203, 0.5, 0.3281], ["Rh", "1a", 0.6845, 0, 0.609], ["Pt", "1a", 0.5283, 0, 0.1099], ["Pt", "1b", 0.0182, 0.5, 0.7125], ["Pt", "1b", 0.1991, 0.5, 0.2125]], "relaxed_in": "r²SCAN", "starting_structure": "a guess, made by putting other elements into another crystal's structure, and relaxing or resizing it with learned potentials"}, "values": {"plasma_frequency_eV": 2.88, "rms_fermi_velocity_1e5_m_per_s": 2.9, "resistivity_times_mean_free_path_1e-16_ohm_m2": 18.2, "lowest_plasma_frequency_eV": 2.83, "highest_plasma_frequency_eV": 2.96, "resistivity_times_mean_free_path_along_best_axis_1e-16_ohm_m2": 17.2, "resistivity_times_mean_free_path_along_worst_axis_1e-16_ohm_m2": 19.6}, "ground_state": {"method": "r²SCAN", "program": "dft", "energy_above_hull_meV_per_atom": 9, "magnetic_order": "none"}, "notes_on_the_results": {"notes": ["The plasma frequency is 2.96 eV at 15° from c, 2.86 at 15° from the normal to the bc plane and 2.83 along b, with a root mean square of 2.88. On their own k-mesh, these sums have 0.60 states per eV and atom at the Fermi level.", "The resistivity times λ is 17.2 × 10⁻¹⁶ Ω m² at 4° from c, 18.0 along b and 19.6 at 4° from the normal to the bc plane, with a harmonic mean of 18.2."]}, "run_times": {"this_property": ["r²SCAN single point with band energies, 5 runs (8 atoms, 350 k-points): from 13 s (bands at 167 k-points) to 32 s (bands at 1,168 k-points) on 16 vCPUs, summing to 1.8 min.", "BoltzTraP2, band interpolation and Boltzmann transport, 3 runs (8 atoms, 6 bands): from 3 s (167 irreducible k-points) to 7 s (1,168 irreducible k-points) on 4 vCPUs (AMD EPYC), summing to 14 s.", "Together these used 30 vCPU-minutes."]}}